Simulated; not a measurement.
{"subject": "Segregation of Sc to the Σ11 (113)[1-10] symmetric tilt boundary of Cu (fcc)", "series": ["Guests at the Σ11 (113)[1-10] symmetric tilt boundary of Cu (fcc), in which the guest changes", "Sc at the grain boundaries of Cu (fcc), in which the boundary changes", "Sc at the Σ11 (113)[1-10] symmetric tilt boundary of fcc metals, in which the host changes"], "method": "Plane-wave PAW r²SCAN, at a cutoff of 450 eV, with no spin–orbit coupling, zero-point energy or entropy. The periodic cell has 176 sites and one guest for every 0.85 nm² of the boundary, 9.8 Å from its images. Its size is fixed, and its second boundary, whose atoms are held, is 12.0 Å away. The learned potential PET-MAD proposed forms at the boundary from 19 starts. r²SCAN relaxed 4 of those forms, mostly the likeliest to be lowest. The perfect crystal, in a cell of 108 sites, was searched likewise. The starts had the guest both on sites and in holes, and an atom that it replaces goes to the perfect crystal. A guest beside a vacancy wasn't tried, and a large one may lie lower there. Relaxations ran to 0.015 eV/Å, looser than the program's default, on 4 k-points with a Gaussian smearing of 0.25 eV. Each energy is a single point on 30 k-points, at a smearing of 0.15 eV, with a search for lower electronic states, extrapolated to no smearing. In those the program solves a few k-points and interpolates to the rest, which isn't its default, and the search's trials take a coarser mesh. The other cells' meshes are about as dense. The other methods are such single points on r²SCAN's lowest structures, scaled to their own volume of Cu: PBEsol (360 eV, lengths × 0.9964) and RPBE (360 eV, lengths × 1.0269). Neighbours are an element's atoms up to 1.25 times as far as its nearest. A segregation energy is a form's energy less that of the guest's lowest form in the perfect crystal, so a negative one means that the boundary binds it. Whether the guest would dissolve or precipitate isn't tested.", "known_errors": "In our tests on 14 cases in metals, twice the area moved the lowest segregation energy by 0.04 eV on average (6% of the mean size, and at most 0.20 eV), and the change in the work of separation by 0.05 eV on average (5% of the mean size, and at most 0.39 eV). Harder searches on other potentials found a form over 0.05 eV lower, in the bulk or at the boundary, in none of 40 random cases, and on the faces in 1 of 40.", "lab_check": "This sort missed its lab check, of segregation energies in metals. Differences between guests' enthalpies in one metal were off by 0.43 eV, or 139% of their measured size. The median of three of our higher-energy boundaries stood for a polycrystal. Ours is the lowest site's energy at 0 K, while a measurement is made hot, and averages over many sites.", "clean_boundary": {"method": "r²SCAN", "crystal": "fcc", "sigma": 11, "disorientation_deg": 50.48, "energy_J_m2": 0.348, "excess_volume_A": 0.14, "work_of_separation_J_m2": 3.36, "roomiest_hole_radius_A": 1.92, "roomiest_hole_radius_in_the_bulk_A": 1.79, "repeat_in_coincidence_cells": 1, "found_by": "A search of 2,376 trials on interatomic potentials, ranked by the learned PET-MAD, varied the grains' slide, the boundary's number of atoms and its repeat, at the crystal's composition. r²SCAN relaxed the lowest candidates, and this is the lowest of those that ended soundly, or the simplest that ties with it."}, "in_the_perfect_crystal": [{"form": "in place of Cu", "r²SCAN": {"site_without_the_guest": {"neighbours": "12 Cu at a mean 2.53 Å", "Voronoi_volume_A3": 11.4}, "guest_to_neighbours_A": {"Cu": [2.61, 2.61, 2.61, 2.61, 2.61, 2.61, 2.62, 2.62, 2.62, 2.62, 2.62, 2.62]}, "guest_Voronoi_volume_A3": 12.6, "largest_move_of_the_host_A": 0.09, "guest_Bader_charge_e": 1.51}}], "at_the_boundary": [{"form": "in place of Cu, on the plane (the roomiest site)", "such_places_per_nm2": 9.43, "r²SCAN": {"site_without_the_guest": {"neighbours": "12 Cu at a mean 2.57 Å", "Voronoi_volume_A3": 12.1}, "guest_to_neighbours_A": {"Cu": [2.61, 2.61, 2.62, 2.62, 2.64, 2.64, 2.64, 2.65, 2.72, 2.73, 2.73, 2.73]}, "guest_Voronoi_volume_A3": 13.5, "largest_move_of_the_host_A": 0.14, "guest_Bader_charge_e": 1.54, "segregation_energy_eV": -0.36}}, {"form": "in place of Cu, 1.2 Å from the plane", "such_places_per_nm2": 18.87, "r²SCAN": {"site_without_the_guest": {"neighbours": "11 Cu at a mean 2.52 Å", "Voronoi_volume_A3": 11.8}, "guest_to_neighbours_A": {"Cu": [2.47, 2.62, 2.63, 2.63, 2.63, 2.64, 2.65, 2.67, 2.68, 2.68, 2.68]}, "guest_Voronoi_volume_A3": 13.5, "largest_move_of_the_host_A": 0.22, "guest_Bader_charge_e": 1.53, "segregation_energy_eV": -0.21}}, {"form": "in place of Cu, 2.2 Å from the plane", "such_places_per_nm2": 18.87, "r²SCAN": {"site_without_the_guest": {"neighbours": "12 Cu at a mean 2.53 Å", "Voronoi_volume_A3": 11.5}, "guest_to_neighbours_A": {"Cu": [2.59, 2.6, 2.6, 2.62, 2.62, 2.63, 2.64, 2.64, 2.64, 2.64, 2.65, 2.65]}, "guest_Voronoi_volume_A3": 12.8, "largest_move_of_the_host_A": 0.12, "guest_Bader_charge_e": 1.51, "segregation_energy_eV": -0.07}}, {"form": "in place of Cu, 3.3 Å from the plane (the tightest site)", "such_places_per_nm2": 18.87, "r²SCAN": {"site_without_the_guest": {"neighbours": "12 Cu at a mean 2.52 Å", "Voronoi_volume_A3": 11.4}, "guest_to_neighbours_A": {"Cu": [2.6, 2.6, 2.6, 2.6, 2.61, 2.62, 2.62, 2.62, 2.63, 2.63, 2.63, 2.63]}, "guest_Voronoi_volume_A3": 12.7, "largest_move_of_the_host_A": 0.14, "guest_Bader_charge_e": 1.51, "segregation_energy_eV": 0.03}}], "lowest_form": {"segregation_energy_eV": {"r²SCAN": -0.36, "PBEsol": -0.36, "RPBE": -0.3}, "agreement": "The methods agree on the sign. In r²SCAN, PBEsol and RPBE the boundary binds the guest. They span 0.06 eV, or 17% of the largest."}, "cohesion": {"method": "The cell is parted at the weakest cut that was found for the clean boundary (others may be as weak) by 13 Å of vacuum, with a dipole correction, and relaxed. The change in the work of separation is the guest's energy on the faces less that in its lowest form at the boundary (Rice and Wang's measure), so a positive one strengthens it and a negative one embrittles it. This is ideal brittle parting, with no plasticity, and it matters only as far as the guest gathers there. r²SCAN relaxed 3 of the potential's forms on the faces.", "lab_check": "This sort passed its lab check, of the sign of a guest's effect on cohesion in metals. Most of those measurements are loose, and the size of the change is unchecked.", "with_the_guest_in_its_lowest_form_on_or_just_under_either_face": {"form": "in place of Cu, 0.4 Å beyond the outermost plane of a face", "r²SCAN": {"site_without_the_guest": {"neighbours": "7 Cu at a mean 2.48 Å"}, "guest_off_that_site_A": 0.42, "guest_to_neighbours_A": {"Cu": [2.58, 2.66, 2.66, 2.73, 2.73, 2.75, 2.75]}, "largest_move_of_the_host_A": 0.14, "guest_Bader_charge_e": 1.51, "change_in_work_function_eV": -0.51, "segregation_energy_eV": -0.59}, "change_in_work_of_separation_eV_per_guest": {"r²SCAN": -0.23, "PBEsol": -0.24, "RPBE": 0.1}, "at_this_coverage": {"r²SCAN": {"J_m2": -0.04, "percent_of_the_clean_work": -1.3}}, "agreement": "The methods disagree on the sign. In r²SCAN and PBEsol it lowers the work of separation of the boundary. In RPBE it raises the work of separation of the boundary. They span 0.34 eV, or 142% of the largest."}, "with_the_guest_left_where_that_cut_finds_it": "the same form"}, "structure": {"about": "The lowest form at the boundary, relaxed in r²SCAN, in Å, from the guest outwards. The boundary is normal to z.", "cell": [[5.057, -8.386, 0.0], [5.057, 8.386, 0.0], [0.0, 0.0, 24.006]], "atoms": "Sc 0.00 0.00 0.00; Cu 0.00 -2.28 1.25; Cu -0.01 -2.28 -1.25; Cu -2.61 0.15 0.00; Cu 2.61 0.15 0.00; Cu 1.29 -0.25 -2.29; Cu 1.30 -0.25 2.29; Cu -1.30 -0.25 2.29; Cu -1.30 -0.25 -2.29; Cu 1.29 2.07 -1.21; Cu 1.30 2.07 1.21; Cu -1.30 2.07 1.21; Cu -1.30 2.07 -1.21; Cu 2.50 -2.13 -1.19; Cu -2.50 -2.13 1.19; Cu 2.51 -2.13 1.19; Cu -2.51 -2.13 -1.19; Cu 0.00 1.66 3.32; Cu -0.01 1.66 -3.32; Cu 1.27 -4.10 0.00; Cu -1.27 -4.10 0.00; Cu 1.26 -2.53 -3.37; Cu 1.26 -2.53 3.37; Cu -1.27 -2.53 3.37; Cu -1.27 -2.53 -3.37; Cu 3.79 -0.24 -2.23; Cu 3.80 -0.24 2.22; Cu -3.80 -0.24 2.22; Cu -3.81 -0.24 -2.22; Cu -0.01 -0.62 4.41; Cu -0.01 -0.62 -4.41; Cu 3.80 2.04 -1.21; Cu 3.80 2.04 1.20; Cu -3.80 2.04 1.21; Cu -3.81 2.04 -1.21; Cu 1.27 4.33 0.00; Cu -1.27 4.33 0.00; Cu 2.53 1.67 -3.35; Cu 2.53 1.67 3.35; Cu -2.54 1.67 3.35; Cu -2.55 1.67 -3.35; Cu 0.00 3.96 2.20; Cu -0.01 3.96 -2.21; Cu 0.00 -4.49 2.26; Cu -0.01 -4.49 -2.26; Cu 2.54 -0.63 -4.43; Cu 2.54 -0.63 4.42; Cu -2.55 -0.63 4.42; Cu -2.56 -0.62 -4.42; Cu 2.54 3.98 -2.22; Cu 2.54 3.98 2.22; Cu -2.55 3.98 2.22; Cu -2.55 3.98 -2.22; Cu 1.25 1.28 -5.48; Cu 1.25 1.28 5.48; Cu -1.28 1.28 5.48; Cu -1.28 1.28 -5.48; Cu 1.25 3.57 -4.38; Cu 1.25 3.58 4.38; Cu -1.27 3.57 4.38; Cu -1.27 3.57 -4.38; Cu -0.01 -2.92 5.50; Cu -0.01 -2.92 -5.50; Cu -0.01 6.23 -1.20; Cu 0.00 6.23 1.20; Cu 1.26 -4.82 4.40; Cu 1.26 -4.82 -4.40; Cu -1.27 -4.82 4.40; Cu -1.28 -4.82 -4.40; Cu 2.52 -2.92 -5.49; Cu 2.52 -2.92 5.49; Cu -2.54 -2.92 5.49; Cu -2.55 -2.92 -5.49; Cu 1.25 -1.01 6.55; Cu 1.25 -1.01 -6.55; Cu -1.28 -1.01 6.55; Cu -1.28 -1.01 -6.55; Cu 3.78 1.28 -5.49; Cu 3.78 1.28 5.49; Cu -3.80 1.28 5.49; Cu -3.81 1.28 -5.50; Cu 1.26 5.86 -3.33; Cu 1.26 5.86 3.33; Cu -1.27 5.86 3.33; Cu -1.27 5.86 -3.33; Cu -0.01 3.18 6.53; Cu -0.02 3.18 -6.53; Cu 0.00 -6.74 3.36; Cu -0.01 -6.74 -3.36; Cu 3.79 -1.01 6.56; Cu 3.78 -1.01 -6.56; Cu -3.81 -1.01 6.56; Cu -3.82 -1.01 -6.56; Cu -0.02 0.89 7.64; Cu -0.02 0.89 -7.64; Cu 2.51 3.19 6.54; Cu 2.51 3.19 -6.54; Cu -2.54 3.18 6.54; Cu -2.54 3.19 -6.54; Cu -0.01 5.47 5.48; Cu -0.01 5.47 -5.48; Cu 2.51 0.89 7.64; Cu 2.51 0.89 -7.64; Cu -2.54 0.89 7.64; Cu -2.55 0.89 -7.64; Cu 0.00 -8.28 0.00; Cu -0.01 -5.20 6.55; Cu -0.02 -5.20 -6.55; Cu 1.25 -3.30 7.64; Cu 1.25 -3.30 -7.65; Cu -1.28 -3.30 7.64; Cu -1.29 -3.30 -7.64; Cu -0.02 -1.39 8.68; Cu -0.02 -1.39 -8.69; Cu -0.01 7.76 4.40; Cu -0.01 7.76 -4.40; Cu 2.51 -1.39 8.68; Cu 2.50 -1.39 -8.68; Cu -2.55 -1.39 8.68; Cu -2.55 -1.39 -8.68; Cu 1.24 2.80 8.68; Cu 1.24 2.80 -8.68; Cu -1.29 2.80 8.68; Cu -1.29 2.80 -8.68; Cu 1.24 5.08 7.64; Cu 1.24 5.08 -7.64; Cu -1.28 5.08 7.64; Cu -1.28 5.08 -7.64; Cu 1.24 0.51 9.80; Cu 1.24 0.51 -9.81; Cu -1.29 0.51 9.80; Cu -1.29 0.51 -9.81; Cu 1.24 -5.59 8.68; Cu 1.24 -5.59 -8.68; Cu -1.29 -5.59 8.68; Cu -1.29 -5.59 -8.68; Cu -0.03 -3.69 9.81; Cu -0.03 -3.69 -9.81; Cu 3.77 0.51 9.80; Cu 3.77 0.51 -9.81; Cu -3.82 0.51 9.80; Cu -3.82 0.51 -9.81; Cu -0.02 -7.49 7.64; Cu -0.02 -7.49 -7.64; Cu 2.50 -3.69 9.81; Cu 2.50 -3.69 -9.81; Cu -2.55 -3.69 9.81; Cu -2.55 -3.69 -9.81; Cu -0.03 4.70 9.80; Cu -0.03 4.70 -9.81; Cu 1.24 -1.77 10.81; Cu 1.24 -1.77 -10.81; Cu -1.29 -1.77 10.81; Cu -1.29 -1.77 -10.81; Cu -0.03 2.42 10.81; Cu -0.03 2.42 -10.81; Cu -0.02 6.99 8.69; Cu -0.02 6.99 -8.69; Cu 2.50 2.42 10.81; Cu 2.50 2.42 -10.81; Cu -2.56 2.42 10.81; Cu -2.56 2.42 -10.81; Cu 3.76 -1.77 10.81; Cu 3.76 -1.77 -10.81; Cu -3.82 -1.77 10.81; Cu -3.82 -1.77 -10.81; Cu -0.03 0.15 12.00; Cu 2.50 0.15 12.00; Cu -2.56 0.15 12.00; Cu -0.03 -5.96 10.81; Cu -0.03 -5.96 -10.81; Cu 1.24 -4.04 12.00; Cu -1.29 -4.04 12.00; Cu 1.24 4.34 12.00; Cu -1.29 4.34 12.00; Cu -0.03 -8.24 12.00"}, "run_times": ["relaxations with the learned potential PET-MAD, which propose the guest's sites, 3 runs (108 to 176 atoms): 133 to 333 s each on 16 vCPUs (AMD EPYC).", "r²SCAN relaxation, 5 runs (108 to 176 atoms): 95 to 194 s each on 8 vCPUs (AMD EPYC).", "r²SCAN single point, with a search for lower electronic states, in the DFT code, 3 runs (108 to 176 atoms): 354 to 761 s each on 16 vCPUs (AMD EPYC, Intel Xeon).", "PBEsol stresses of the perfect crystal, for its lattice, in the DFT code (1 atoms): 4 s on 16 vCPUs (AMD EPYC).", "PBEsol single point, with a search for lower electronic states, in the DFT code, 2 runs (108 atoms): 319 to 653 s each on 8 vCPUs (AMD EPYC).", "RPBE stresses of the perfect crystal, for its lattice, in the DFT code (1 atoms): 5 s on 16 vCPUs (AMD EPYC).", "RPBE single point, with a search for lower electronic states, in the DFT code, 2 runs (108 atoms): 466 to 595 s each on 8 vCPUs (AMD EPYC, Intel Xeon).", "r²SCAN relaxation (176 atoms): 11 s on one H100.", "r²SCAN relaxation, 8 runs (176 atoms): 11 to 16 s each on one H200.", "r²SCAN single point, with a search for lower electronic states, in the DFT code, 6 runs (176 atoms): 52 to 98 s each on one H200.", "PBEsol single point, with a search for lower electronic states, in the DFT code, 2 runs (176 atoms): 531 to 1,093 s each on 16 vCPUs (AMD EPYC, Intel Xeon).", "RPBE single point, with a search for lower electronic states, in the DFT code, 2 runs (176 atoms): 399 to 935 s each on 16 vCPUs (AMD EPYC, Intel Xeon).", "r²SCAN relaxation (176 atoms): 170 s on 16 vCPUs (AMD EPYC).", "r²SCAN single point, with a search for lower electronic states, in the DFT code (176 atoms): 83 s on one H100.", "PBEsol single point, with a search for lower electronic states, in the DFT code, 2 runs (176 atoms): 33 to 37 s each on one H200.", "RPBE single point, with a search for lower electronic states, in the DFT code, 2 runs (176 atoms): 33 to 40 s each on one H200."]}